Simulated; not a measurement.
{"series": "Defects on a site of Sc in bixbyite Sc2O3, at the charge +1", "what_changes": "the guest", "about": "These values are gathered from the members' own records, and the series may have further members that aren't given here. A pair of members is compared in the methods that have both. The methods disagree on it if two put it in opposite orders, each by more than any stated margin, and it's otherwise too close to tell if one is within that margin. Signs are counted likewise. A percentage is null where the mean size is within the margin. Agreement between methods doesn't show that they're right.", "quantities": [{"quantity": "the relaxation volume with the Fermi level tied to the conduction band's edge, in Å³", "methods_and_checks": ["Plane-wave PAW DFT, from supercells' stresses, with each method on its own lattice. Against measurements, and as a share of their mean size, HSE06 missed the volumes of 12 dopants in Si, Ge, GaAs and diamond by 20% on average, the pressure shifts of 16 levels in Si, Ge, GaAs and InP by 19%, and the traceless dipoles of 6 defects in Si and diamond by 26%, with every clear sign right. Most of those levels' shifts are largely the band's own. No other host was checked, and so no oxide or nitride."], "members": [{"member": "Al on a site of Sc", "HSE06": -4.7, "DD-r²SCAN": -4.7, "r²SCAN": -4.9}, {"member": "Zr on a site of Sc", "HSE06": 3.0, "DD-r²SCAN": 3.1, "r²SCAN": 3.3}], "agreement": {"margin": 0.7, "all methods": {"on_each_member's_sign": {"agree": 2, "disagree": 0}, "on_each_pair's_order": {"agree": 1, "disagree": 0}}, "DD-r²SCAN against HSE06": {"on_each_member's_sign": {"agree": 2, "disagree": 0}, "on_each_pair's_order": {"agree": 1, "disagree": 0}, "mean_difference": 0.05, "mean_absolute_difference_as_percent_of_the_mean_size": 1.3, "mean_absolute_difference_in_changes_between_members_as_percent_of_their_mean_size": 1.3}, "r²SCAN against HSE06": {"on_each_member's_sign": {"agree": 2, "disagree": 0}, "on_each_pair's_order": {"agree": 1, "disagree": 0}, "mean_difference": 0.05, "mean_absolute_difference_as_percent_of_the_mean_size": 6.5, "mean_absolute_difference_in_changes_between_members_as_percent_of_their_mean_size": 6.5}}}]}